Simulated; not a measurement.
{"formula": "SbS", "space_group": "P-3m1", "property": "phonon spectrum", "method": {"name": "harmonic phonons by finite displacements in r²SCAN+rVV10", "program": "Our DFT code for the forces and phonopy 4.13 for the interpolation, with our own scripts for the force constants and sums", "known_error": "In our tests of r²SCAN, 11 of 136 crystals with a measured structure had an imaginary mode, and in 7 crystals whose lowest mode was at 20i to 73i cm⁻¹, VASP's lay within 9 cm⁻¹ of it."}, "notes": ["The force constants are from frozen waves at 4 distinct wavevectors, on a superlattice that is at least 7 Å across.", "The electrons are smeared by 0.15 eV, which weakens any anomaly that comes from the Fermi surface.", "The zone's boundary is listed only where a wave doubles the cell.", "In a metal an imaginary mode can depend on the functional: in our test on a compound without moments, one of about 70i cm⁻¹ in r²SCAN was a real 75 in PBEsol.", "The k-points can move a metal's low modes far: in our tests a denser mesh raised one by half in one metal, and made a large imaginary one real in another.", "The dispersion's lines are in the reciprocal axes of the conventional cell, and run from Γ up to the wave that doubles the primitive cell. A point with * is interpolated, which is least sure for the lowest branches, and can make a real mode imaginary. On a superlattice under 10 Å across, a low mode with * can be off by half or more, as one was in our test of HfVGe.", "A negative frequency is an imaginary one.", "The values leave out spin–orbit coupling."], "caution": "Some of these results are doubtful; see the notes after them.", "values": {"has_imaginary_modes": true, "most_imaginary_frequency_cm-1": -75, "most_imaginary_at": "M", "highest_frequency_cm-1": 277, "optical_frequencies_at_gamma_cm-1": [15, 15, 21, 21, 29, 30, 49, 49, 49, 49, 73, 73, 90, 90, 96, 100, 158, 158, 184, 184, 189, 189, 195, 216, 216, 217, 217, 237, 248, 251, 263, 274, 277], "frequencies_at_zone_boundary_cm-1": {"M": [-75, -72, -40, -7, 47, 51, 65, 66, 68, 69, 70, 77, 77, 89, 96, 128, 129, 135, 136, 144, 152, 166, 173, 174, 177, 178, 183, 190, 207, 209, 216, 219, 238, 238, 241, 247], "L": [-75, -72, -37, -17, 47, 51, 65, 66, 68, 69, 70, 76, 77, 89, 96, 128, 129, 135, 136, 144, 152, 166, 174, 174, 176, 179, 183, 190, 207, 209, 216, 219, 238, 238, 241, 247], "A": [11, 11, 12, 12, 14, 18, 21, 21, 35, 49, 49, 49, 49, 73, 73, 90, 90, 95, 100, 158, 158, 184, 184, 189, 189, 192, 216, 216, 217, 217, 244, 248, 254, 260, 275, 277]}, "dispersion_cm-1": {"(ζ, 0, 0)": {"ζ = 0": [0, 0, 0, 15, 15, 21, 21, 29, 30, 49, 49, 49, 49, 73, 73, 90, 90, 96, 100, 158, 158, 184, 184, 189, 189, 195, 216, 216, 217, 217, 237, 248, 251, 263, 274, 277], "ζ = 1/4*": [13, 19, 26, 36, 46, 47, 51, 51, 57, 59, 65, 87, 89, 117, 117, 138, 146, 158, 159, 160, 162, 164, 165, 170, 172, 182, 184, 189, 194, 197, 210, 216, 238, 245, 249, 254], "ζ = 1/2": [-75, -72, -40, -7, 47, 51, 65, 66, 68, 69, 70, 77, 77, 89, 96, 128, 129, 135, 136, 144, 152, 166, 173, 174, 177, 178, 183, 190, 207, 209, 216, 219, 238, 238, 241, 247]}, "(ζ, ζ, 0)": {"ζ = 0": [0, 0, 0, 15, 15, 21, 21, 29, 30, 49, 49, 49, 49, 73, 73, 90, 90, 96, 100, 158, 158, 184, 184, 189, 189, 195, 216, 216, 217, 217, 237, 248, 251, 263, 274, 277], "ζ = 1/3*": [48, 48, 52, 52, 52, 53, 79, 85, 85, 90, 91, 107, 107, 121, 121, 149, 150, 150, 155, 155, 161, 173, 175, 176, 176, 178, 178, 179, 179, 181, 181, 181, 210, 210, 223, 223], "ζ = 1/2": [-75, -72, -40, -7, 47, 51, 65, 66, 68, 69, 70, 77, 77, 89, 96, 128, 129, 135, 136, 144, 152, 166, 173, 174, 177, 178, 183, 190, 207, 209, 216, 219, 238, 238, 241, 247]}, "(0, 0, ζ)": {"ζ = 0": [0, 0, 0, 15, 15, 21, 21, 29, 30, 49, 49, 49, 49, 73, 73, 90, 90, 96, 100, 158, 158, 184, 184, 189, 189, 195, 216, 216, 217, 217, 237, 248, 251, 263, 274, 277], "ζ = 1/4*": [7, 7, 8, 14, 14, 21, 21, 23, 34, 49, 49, 49, 49, 73, 73, 90, 90, 96, 100, 158, 158, 184, 184, 189, 189, 193, 216, 216, 217, 217, 240, 248, 252, 262, 275, 277], "ζ = 1/2": [11, 11, 12, 12, 14, 18, 21, 21, 35, 49, 49, 49, 49, 73, 73, 90, 90, 95, 100, 158, 158, 184, 184, 189, 189, 192, 216, 216, 217, 217, 244, 248, 254, 260, 275, 277]}}, "density_of_states": {"bin_width_cm-1": 20, "percent_of_modes": [2, 5, 11, 10, 6, 3, 9, 8, 14, 12, 6, 7, 4, 1], "percent_imaginary": 2.7}, "mean_frequency_cm-1": null, "zero_point_energy_meV_per_atom": null, "vibrational_entropy_J_per_K_mol_atoms": null, "isochoric_heat_capacity_J_per_K_mol_atoms": null}, "structure": {"cell": {"a": 3.955, "c": 22.839}, "sites": [["Sb", "2c", 0, 0, 0.1216], ["Sb", "2d", "1/3", "2/3", 0.2769], ["Sb", "2d", "1/3", "2/3", 0.5365], ["S", "2c", 0, 0, 0.3389], ["S", "2d", "1/3", "2/3", 0.0609], ["S", "2d", "1/3", "2/3", 0.8001]], "relaxed_in": "r²SCAN+rVV10", "starting_structure": "a guess, made by putting other elements into another crystal's structure, and relaxing or resizing it with learned potentials"}, "ground_state": {"method": "r²SCAN+rVV10", "program": "our DFT code", "energy_above_hull_meV_per_atom": 79, "magnetic_order": "none"}, "notes_on_the_results": {"notes": ["The imaginary modes weren't calculated again with more k-points, although too few can make one where the bands are steep.", "There are imaginary modes at 2 of the 4 wavevectors that were calculated. The lowest calculated mode is 75i cm⁻¹ at M. It has 51% of its kinetic energy on S and 49% on Sb. S moves furthest. So the crystal, as calculated, would distort at 0 K, unless zero-point motion prevents it. Heat can make such a structure stable, which harmonic phonons can't show.", "The sums over the modes don't count as values, since they need every mode to be real. With every imaginary mode, which is 2.7% of all, taken as a real one of the same size, the sums over the zone give a mean frequency of 134 cm⁻¹, a zero-point energy of 24.9 meV per atom, and at 298 K an entropy of 41.2 and a heat capacity of 23.9 J/(K·mol of atoms).", "It's calculated as a metal, without LO–TO splitting, so if the real crystal has a gap, the top of each band of modes may be too low.", "The remaining notes are on the crystal's structure and ground state.", "The crystal's relaxation moved far from the starting structure.", "Another structure of this formula, one built by analogy with a form of AsS, in space group C2/c, made of separate Sb₄S₄ molecules, lies 52 meV per atom below the crystal.", "The ground state's bands, in r²SCAN+rVV10, touch or overlap only slightly, and that functional can close a real gap."]}, "run_times": {"this_property": ["Our DFT code, r²SCAN+rVV10 single point, 43 runs: from 8 s (12 atoms, 288 k-points) to 78 s (24 atoms, 144 k-points) on 16 vCPUs (AMD EPYC), summing to 38 min.", "phonopy, phonon spectrum and thermal properties from given force constants (12 atoms): 2 s on 4 vCPUs (AMD EPYC).", "phonopy, phonon density of states from given force constants (12 atoms): 2 s on 4 vCPUs (AMD EPYC).", "phonopy, phonon dispersion from given force constants (12 atoms): 2 s on 4 vCPUs (AMD EPYC).", "Together these used 10 vCPU-hours."]}}